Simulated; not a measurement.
{"formula": "Ag3MnCr8S16", "space_group": "R3m", "property": "Bader charges", "method": {"name": "r²SCAN, with Bader's analysis of the density", "program": "our DFT code", "known_error": "In our tests on over 100 crystals, our DFT code's and VASP's mean charges of an element differed by 0.01 e in the median, and by about 0.3 e at most, in perchlorates, where our DFT code's match a calculation with all the electrons."}, "notes": ["Sites are numbered by element in the order of the structure's list, and are given only where an element's atoms differ by 0.05 e or more.", "A Bader charge is not an oxidation state: in a salt it's usually smaller, and in an alloy it also counts how the atoms share the space.", "Our own script averages the atoms' charges, and gives any maximum of the density on a bond between two like atoms of a non-metal or metalloid to those atoms.", "Electrons between the atoms, as in an electride, count as an atom's unless the density has a maximum there.", "The remaining notes are on the crystal's structure and ground state.", "Without a U, r²SCAN can turn an insulating sulfide or selenide with moments into a metal, as r²SCAN did GaV₄S₈ in our tests, though most such metals had no gap in HSE06 either.", "r²SCAN can give a metal moments that are too large, or that the real one lacks, and can choose the wrong order."], "caution": "The crystal's structure or ground state is in some doubt; see the notes after the results.", "structure": {"cell": {"a": 7.167, "c": 35.087}, "sites": [["Ag", "3a", 0, 0, 0], ["Ag", "3a", 0, 0, 0.1252], ["Ag", "3a", 0, 0, 0.4996], ["Mn", "3a", 0, 0, 0.6245], ["Cr", "3a", 0, 0, 0.3134], ["Cr", "3a", 0, 0, 0.8118], ["Cr", "9b", 0.165, 0.835, 0.8954], ["Cr", "9b", 0.1659, 0.8341, 0.3955], ["S", "3a", 0, 0, 0.1951], ["S", "3a", 0, 0, 0.43], ["S", "3a", 0, 0, 0.6917], ["S", "3a", 0, 0, 0.9304], ["S", "9b", 0.1479, 0.8521, 0.7678], ["S", "9b", 0.1529, 0.8471, 0.2692], ["S", "9b", 0.1851, 0.8149, 0.023], ["S", "9b", 0.1857, 0.8143, 0.5228]], "relaxed_in": "r²SCAN", "starting_structure": "a guess, made by putting other elements into another crystal's structure, and relaxing or resizing it with learned potentials"}, "values": {"mean_charges_e": {"Ag": 0.5, "Mn": 1.27, "Cr": 1.4, "S": -0.87}, "charges_of_unlike_sites_e": {"S1": -0.85, "S2": -0.83, "S3": -0.97, "S4": -0.85, "S5": -0.84, "S6": -0.98, "S7": -0.84, "S8": -0.84}, "mean_basin_volumes_Å3": {"Ag": 20.5, "Mn": 13.7, "Cr": 9.8, "S": 22.9}}, "ground_state": {"method": "r²SCAN", "program": "our DFT code", "energy_above_hull_meV_per_atom": 2, "magnetic_order": "ferromagnetic"}, "notes_on_the_results": {"notes": ["The remaining notes are on the crystal's structure and ground state.", "The Mn ions lie on a symmetry axis and, by a rough count from the net moment, may have their d level partly filled, and no run started from a Jahn–Teller distortion that alternates from ion to ion. So r²SCAN could have missed a gap that needs such a distortion, or an order of the orbitals or charges.", "The ground state's Fermi level lies about 0.4 eV below a gap of about 1.1 eV, with 3 holes between them for every 28 atoms."]}, "run_times": {"this_property": ["Our DFT code, r²SCAN single point with Bader charges (28 atoms, 196 k-points, spin-polarised): 1.8 min on 16 vCPUs (AMD EPYC)."]}}